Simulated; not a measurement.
{"property": "how strain changes a point defect's energies", "host": "zircon-type ZrSiO4", "formula": "ZrSiO4", "defect": "F on a site of O paired with P on a site of Si", "symbol": "F_O–P_Si", "method": "Plane-wave PAW DFT, in a supercell of 180 sites with one k-point away from Γ, Gaussian smearing of 0.01 eV and no symmetry, at 0 K and without vibrations, dispersion or spin–orbit coupling. Each charge starts from its own lowest site, structure and spin, which a search of many sites, rebonded shapes and random moves had found in r²SCAN and HSE06, without strain and with an older build. HSE06 relaxed the atoms to 0.005 eV/Å without strain, and to 0.01 at each strain of the series. DD-r²SCAN and r²SCAN each moved the atoms again, without strain. Each method has its own lattice and elastic constants, and its cutoff's middle is 510 eV in HSE06, 570 eV in DD-r²SCAN and 570 eV in r²SCAN. DD-r²SCAN is a dielectric-dependent global hybrid on r²SCAN, whose 25.7% of exact exchange is the inverse of r²SCAN's optical permittivity. Each relaxed cell was searched for lower electronic states. A strained one starts from the unstrained structure and magnetic order, so another form may come lower under strain. Dipoles come from the stress less the perfect supercell's, averaged over the defect's own symmetry. Charged formation energies have Kumagai and Oba's correction, with r²SCAN's static permittivity and its slope in the strain. Their dipoles take the band edge's own slope, in place of the program's estimated offset.", "known_error": "Against measurements, and as a share of their mean size, HSE06 missed the volumes of 12 dopants in Si, Ge, GaAs and diamond by 20% on average, the pressure shifts of 16 levels in Si, Ge, GaAs and InP by 19%, and the traceless dipoles of 6 defects in Si and diamond by 26%, with every clear sign right. Most of those levels' shifts are largely the band's own. No other host was checked, and so no oxide or nitride.", "definitions": "Strain and stress are positive in tension. The conventional cell's a lies along x and its b in the plane of x and y, and tensors are listed as xx, yy, zz, yz, xz and xy. The elastic dipole is minus the formation energy's slope in the strain, with the atoms' chemical potentials fixed. The relaxation volume is that energy's slope in the pressure, where 1 Å³ is 6.24 meV/GPa. It's the crystal's change of volume at a fixed number of sites. An atom's listed neighbours are only its nearest, and may leave out bonds that are over about a tenth longer. A charged defect's values depend on where its electrons go, and have the Fermi level tied to the valence band's top unless they name the conduction band. Where a strain splits either edge, dipoles and slopes take its mean, while the series takes the highest valence state and the lowest conduction one. Under biaxial strain the crystal is a film on the named plane with a free face, and under uniaxial stress a bar along the named direction with free sides, both by linear elasticity. Slopes are for the printed orientation under each equivalent plane or direction. The series takes at each sign the one that lowers the energy most, as if the defect could turn. Each charge is oriented and turned by itself, so the difference of two charges' printed slopes needn't be a level's. The values hold only for the printed form and its copies under the host's symmetry. Any form on an unlike site or along an unlike bond wasn't strained, though it can lie close in energy and have slopes of the other sign.", "notes": ["At the charge +2: In the search this pair lay above its separated parts at every Fermi level, so it isn't bound, and would last only while they can't move.", "By the search it can also take the charge -4, at which it wasn't strained."], "host_crystal": {"space_group": "I4_1/amd", "a_b_c_Å": {"HSE06": [6.616, 6.616, 5.966], "DD-r²SCAN": [6.585, 6.585, 5.952], "r²SCAN": [6.623, 6.623, 5.988]}, "volume_per_atom_Å3": {"HSE06": 10.88, "DD-r²SCAN": 10.75, "r²SCAN": 10.94}, "bulk_modulus_GPa": {"HSE06": 223, "DD-r²SCAN": 238, "r²SCAN": 223}, "elastic_constants_in_HSE06_GPa": {"C11": 415, "C12": 65, "C13": 156, "C33": 491, "C44": 111, "C66": 50}, "band_gap_eV": {"HSE06": 6.49, "DD-r²SCAN": 7.79, "r²SCAN": 5.24}, "gap_under_pressure_meV_per_GPa": {"HSE06": 27.5, "DD-r²SCAN": 26.8, "r²SCAN": 27.6}, "dipole_to_add_per_unit_charge_for_the_conduction_band_in_HSE06_eV": [6.3, 6.3, 5.6, 0.0, 0.0, 0.0]}, "states": [{"charge": 2, "net_spin_μB": 0, "structure_in_HSE06": {"point_group_within_0.1_Å": "m", "in_words": "One P has 3 O at 1.50 Å and 1 F at 1.60 Å, and lies 0.18 Å from a site of Si, which in the perfect crystal has 4 neighbours at a mean 1.62 Å. One F has 1 P at 1.60 Å, and lies 0.27 Å from a site of O, which in the perfect crystal has 3 neighbours at a mean 2.01 Å.", "nearest_atoms_Å": ["P 0.00 0.66 0.45", "F 0.00 -0.66 -0.46", "O -1.19 0.56 1.35", "O 0.00 1.66 -0.66", "O 1.19 0.56 1.35"]}, "Bader_charges_and_volumes_in_HSE06": "P +3.91 e and 2.7 Å³; F -0.86 e and 11.4 Å³; the perfect host's O -1.53 e and 13.3 Å³; the perfect host's Si +3.30 e and 2.8 Å³; the perfect host's Zr +2.81 e and 9.5 Å³", "elastic_dipole_eV": {"HSE06": [-0.2, 5.0, 1.3, -0.5, 0.0, 0.0], "DD-r²SCAN": [-0.2, 4.8, 0.2, -0.6, 0.0, 0.0], "r²SCAN": [0.0, 4.7, 0.3, -0.5, 0.0, 0.0]}, "relaxation_volume_Å3": {"HSE06": 1.6, "DD-r²SCAN": 1.2, "r²SCAN": 1.4}, "relaxation_volume_with_the_Fermi_level_at_the_conduction_band_Å3": {"HSE06": 10.4, "DD-r²SCAN": 9.8, "r²SCAN": 10.2}, "slopes_of_the_formation_energy": {"meV_per_%_of_biaxial_strain": {"(0 0 1)": {"HSE06": -40, "DD-r²SCAN": -45, "r²SCAN": -45}}, "meV_per_%_of_strain_under_uniaxial_stress": {"[1 0 0]": {"HSE06": 8, "DD-r²SCAN": 5, "r²SCAN": 3}, "[0 1 0]": {"HSE06": -47, "DD-r²SCAN": -48, "r²SCAN": -46}}}}, {"charge": 0, "net_spin_μB": 0, "structure_in_HSE06": {"point_group_within_0.1_Å": "m", "in_words": "One P lies between the sites, with 3 O at 1.56 to 1.58 Å and 1 Si at 2.33 Å. One F has 2 Zr at 2.07 to 2.21 Å and 2 O at 2.39 to 2.48 Å, and lies 0.15 Å from a site of O, which in the perfect crystal has 3 neighbours at a mean 2.01 Å. A site of Si, which in the perfect crystal has 4 neighbours at a mean 1.62 Å, is empty, with 3 O at 1.59 to 1.60 Å and 1 F at 1.77 Å from its middle.", "nearest_atoms_Å": ["P 0.00 1.11 0.70", "F 0.00 -1.21 -0.95", "O 0.00 1.27 -0.85", "O -1.17 0.23 1.30", "O 1.17 0.23 1.30", "Zr 0.00 -3.25 -1.28", "Zr 0.00 0.07 -2.75", "Si 0.00 3.23 1.67", "O -0.01 -2.00 -3.20"]}, "Bader_charges_and_volumes_in_HSE06": "P +2.37 e and 7.1 Å³; F -0.77 e and 12.3 Å³", "elastic_dipole_eV": {"HSE06": [0.6, 3.5, 7.9, -1.7, 0.0, 0.0], "DD-r²SCAN": [0.5, 3.3, 7.8, -2.0, 0.0, 0.0], "r²SCAN": [0.6, 3.3, 7.6, -1.8, 0.0, 0.0]}, "relaxation_volume_Å3": {"HSE06": 2.3, "DD-r²SCAN": 2.1, "r²SCAN": 2.2}, "slopes_of_the_formation_energy": {"meV_per_%_of_biaxial_strain": {"(0 0 1)": {"HSE06": 9, "DD-r²SCAN": 11, "r²SCAN": 10}}, "meV_per_%_of_strain_under_uniaxial_stress": {"[1 0 0]": {"HSE06": 20, "DD-r²SCAN": 20, "r²SCAN": 19}, "[0 1 0]": {"HSE06": -11, "DD-r²SCAN": -9, "r²SCAN": -9}}}}], "levels": [{"transition": "(+2/0)", "above_the_valence_band_eV": {"HSE06": 3.89, "DD-r²SCAN": 4.66, "r²SCAN": 3.03}, "growth_of_its_distance_from_the_valence_band_meV_per_GPa": {"HSE06": 2, "DD-r²SCAN": 3, "r²SCAN": 3}, "growth_of_its_distance_from_the_conduction_band_meV_per_GPa": {"HSE06": 25, "DD-r²SCAN": 24, "r²SCAN": 25}}], "agreement_of_the_methods": "Each of the defect's volumes and slopes has 3 methods. Of the 10 that aren't close to zero, they agree on every sign, and their range is a median 10% of the largest size. They agree on the order of the charges' volumes.", "series_in_HSE06": {"hydrostatic_pressure": {"volume_change_%": [-1.5, 0.0, 1.5], "pressure_GPa": [3.49, 0.0, -3.21], "band_gap_eV": [6.585, 6.493, 6.4], "charge_+2": {"change_in_formation_energy_meV": [33, 0, -37], "the_same_at_the_conduction_band_meV": [216, 0, -223], "mean_distance_from_P_to_its_3_nearest_O_Å": [1.493, 1.497, 1.5], "mean_distance_from_F_to_its_1_nearest_P_Å": [1.601, 1.602, 1.604]}, "charge_0": {"change_in_formation_energy_meV": [45, 0, -52], "mean_distance_from_P_to_its_3_nearest_O_Å": [1.572, 1.576, 1.58], "mean_distance_from_F_to_its_2_nearest_Zr_Å": [2.134, 2.139, 2.143]}, "(+2/0)_above_the_valence_band_eV": [3.896, 3.89, 3.883]}, "biaxial_strain_on_(0 0 1)": {"strain_%": [-2.0, -1.0, 0.0, 1.0, 2.0], "stress_GPa": [-8.5, -4.03, 0.0, 3.61, 6.8], "volume_change_per_unit_strain": 1.37, "band_gap_eV": [6.677, 6.583, 6.493, 6.401, 6.307], "rise_of_the_valence_top_beyond_its_mean_slope_meV": [0, 2, 0, 2, 7], "charge_+2": {"change_in_formation_energy_meV": [73, 44, 0, -40, -77], "the_same_at_the_conduction_band_meV": [440, 224, 0, -224, -450], "mean_distance_from_P_to_its_3_nearest_O_Å": [1.492, 1.494, 1.497, 1.498, 1.5], "mean_distance_from_F_to_its_1_nearest_P_Å": [1.6, 1.602, 1.602, 1.602, 1.603]}, "charge_0": {"change_in_formation_energy_meV": [-29, -12, 0, 6, 8], "mean_distance_from_P_to_its_3_nearest_O_Å": [1.57, 1.573, 1.576, 1.578, 1.58], "mean_distance_from_F_to_its_2_nearest_Zr_Å": [2.127, 2.133, 2.139, 2.145, 2.15]}, "(+2/0)_above_the_valence_band_eV": [3.839, 3.862, 3.89, 3.913, 3.933]}, "uniaxial_stress_along_[1 0 0]_unless_another_is_named": {"strain_%": [-1.0, 0.0, 1.0], "stress_GPa": [-3.79, 0.0, 3.49], "volume_change_per_unit_strain": 0.65, "band_gap_eV": [6.536, 6.493, 6.449], "charge_+2": {"direction": ["[1 0 0]", null, "[0 1 0]"], "change_in_formation_energy_meV": [-9, 0, -49], "the_same_at_the_conduction_band_meV": [77, 0, -138], "mean_distance_from_P_to_its_3_nearest_O_Å": [1.496, 1.497, 1.498], "mean_distance_from_F_to_its_1_nearest_P_Å": [1.599, 1.602, 1.6]}, "charge_0": {"direction": ["[1 0 0]", null, "[0 1 0]"], "change_in_formation_energy_meV": [-19, 0, -15], "mean_distance_from_P_to_its_3_nearest_O_Å": [1.575, 1.576, 1.577], "mean_distance_from_F_to_its_2_nearest_Zr_Å": [2.142, 2.139, 2.147]}, "(+2/0)_above_the_valence_band_eV": [3.885, 3.89, 3.907]}}, "run_times": ["HSE06 relaxation and search for lower states of the perfect supercell, in the DFT code (180 atoms): 40 s on one H100.", "HSE06 relaxation and search for lower states, in the DFT code, 2 runs (180 atoms): 40 to 50 s each on one H100.", "HSE06 relaxations and searches for lower states under strain of the perfect supercell, in the DFT code, 4 runs (180 atoms): 57 to 122 s each on one H200.", "HSE06 relaxations and searches for lower states under strain, in the DFT code, 2 runs (180 atoms): 244 to 245 s each on one H100.", "DD-r²SCAN relaxation and search for lower states of the perfect supercell, in the DFT code (180 atoms): 60 s on one H100.", "DD-r²SCAN relaxation and search for lower states, in the DFT code, 2 runs (180 atoms): 54 to 56 s each on one H100.", "r²SCAN relaxation and search for lower states of the perfect supercell, in the DFT code (180 atoms): 416 s on 8 vCPUs (AMD EPYC).", "r²SCAN relaxation and search for lower states, in the DFT code, 2 runs (180 atoms): 339 to 396 s each on 8 vCPUs (AMD EPYC 9755)."]}